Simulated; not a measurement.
{"formula": "RbCmO2", "space_group": "R-3m", "property": "orbital make-up of the electronic states", "method": {"name": "r²SCAN, with Löwdin's projections of the states", "program": "our DFT code", "known_error": "In our tests on 61 crystals, our DFT code and VASP agreed within 0.05 eV on a centre and 1 point on a share nine times in ten, but another choice of orbitals often changes a share by 10 to 60% of itself, and typically moves a centre by 0.1 eV, or by 0.3 for an early metal's d and 0.7 for a metal's p."}, "notes": ["Our DFT code projects the states on free atoms' orbitals, made orthogonal by Löwdin's method, and our own script averages over energy, so counts and shares are approximate.", "A shell's centre is the mean energy of the middle 80% of its filled states, over all its element's atoms, and its marks are the means around their 10% and 90% points. Its count includes its share of the bonds, so a formally empty shell has one too.", "What a shell has below the lowest energy that is counted, as in the 2s bands of N, O and F, is left out, so its count can be short.", "Energies are from the valence-band top, and states are counted down to −12 eV, or −17 for Rb 4p. A shell may have gaps between its marks, so its centre is a mean and needn't be a level. Weight in a distant band can pull a mark far out, and the centre too.", "In reality the 5f states of Cm are much changed by spin–orbit coupling and by correlation, which are left out, so their figures are only a rough guide.", "The shares of the highest filled and the lowest empty state are means over any states that are degenerate with them. Those within 0.3 eV can differ, since a flatter band nearby can outweigh that state.", "The d shell of Cm is wide enough to take in part of the neighbours' states, so its weight in the filled states can be too high.", "These states are calculated without spin–orbit coupling, which would split Rb 4p.", "The remaining notes are on the crystal's structure and ground state.", "Nearly all the compounds of Cm from which the hull is built are copies of like elements' compounds, so a missing competing phase is likelier than usual.", "A non-collinear magnetic order, of which none was calculated, may be lower.", "The gap in r²SCAN is typically 20 to 30% too narrow, by our tests.", "With spin–orbit coupling a gap in r²SCAN is usually too narrow, so it needn't be nearer the real one than the gap without.", "r²SCAN can choose the wrong magnetic order, or give one to a crystal that really has none."], "caution": "Some of these results are doubtful; see the notes after them.", "values": {"filled_shells": {"Rb 4p": {"electrons_per_atom": 5.9, "centre_eV": -11.27, "lower_mark_eV": -11.9, "upper_mark_eV": -11.0}, "Cm 6d": {"electrons_per_atom": 1.2, "centre_eV": -2.92, "lower_mark_eV": -4.1, "upper_mark_eV": -1.7}, "Cm 5f": {"electrons_per_atom": 7.1, "centre_eV": -1.22, "lower_mark_eV": -2.6, "upper_mark_eV": -0.4}, "O 2p": {"electrons_per_atom": 5.0, "centre_eV": -2.51, "lower_mark_eV": -3.5, "upper_mark_eV": -1.0}}, "shares_within_0.3_eV_of_the_valence_band_top_percent": {"Cm 5f": 58, "O 2p": 38, "Cm 6d": 1, "the rest": 3}, "shares_within_0.3_eV_of_the_conduction_band_bottom_percent": {"Cm 6d": 45, "O 2p": 5, "Cm 5f": 4, "the rest": 46}, "shares_of_the_highest_filled_state_percent": {"Cm 5f": 56, "O 2p": 40, "the rest": 3}, "shares_of_the_lowest_empty_state_percent": {"Cm 6d": 3, "O 2p": 3, "the rest": 94}}, "structure": {"cell": {"a": 3.604, "c": 19.642}, "sites": [["Rb", "3a", 0, 0, 0], ["Cm", "3b", 0, 0, 0.5], ["O", "6c", 0, 0, 0.2272]], "relaxed_in": "r²SCAN", "starting_structure": "a guess, made by putting other elements into another crystal's structure, with its cell estimated from like compounds, by learned potentials and a fit to DFT's volumes"}, "ground_state": {"method": "r²SCAN", "program": "our DFT code", "energy_above_hull_meV_per_atom": 0, "magnetic_order": "antiferromagnetic"}, "notes_on_the_results": {"notes": ["The highest energy at which Rb 4p holds most of the states is −10.76 eV, and the next band begins 6.65 eV above that.", "The rest of the states lies in shells that aren't named, such as most elements' outer s, or in no orbital, as between the atoms. At the conduction-band bottom it is so large that the named shells are a poor description. Most metals' empty p shells aren't projected on, so their neighbours' counts and shares take in part of that weight."]}, "run_times": {"this_property": ["Our DFT code, r²SCAN single point with density of states (8 atoms, 196 k-points, 2,304-point k-mesh for the density of states, spin-polarised): 32 s on 16 vCPUs (AMD EPYC)."]}}